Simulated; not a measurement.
{"formula": "Ba4Zn3F14", "space_group": "P-62m", "property": "effective masses", "method": {"name": "r²SCAN without spin–orbit coupling or phonons, as the bare bands' conductivity masses, averaged over each edge's carriers at 300 K", "program": "The DFT code and BoltzTraP2 26.3.1", "known_error": "We have no test on bands as narrow as its holes', whose masses depend strongly on the functional, and whose real carriers often hop as small polarons, while in our tests the electrons' masses of 12 semiconductors were 8% off HSE06's."}, "notes": ["A carrier's mass is the harmonic mean over directions.", "The distance to the next band is the least at one k-point, among the states within 0.1 eV of the edge.", "A density-of-states mass gives the effective density of states at 300 K, and can lie under the conductivity mass where a band isn't parabolic.", "Values are capped at 50 mₑ. A heavier mass is only rough, and the interpolation's noise can make it far too light.", "The remaining notes are on the crystal's structure and ground state.", "The gap of a halide in r²SCAN is typically 25 to 35% too narrow, by our tests."], "caution": "Some of these results are doubtful; see the notes after them.", "structure": {"cell": {"a": 7.09, "c": 7.428}, "sites": [["Ba", "2c", "1/3", "2/3", 0], ["Ba", "2e", 0, 0, 0.2431], ["Zn", "3g", 0.4729, 0, 0.5], ["F", "2d", "1/3", "2/3", 0.5], ["F", "3f", 0.73, 0, 0], ["F", "3g", 0.7503, 0, 0.5], ["F", "6i", 0.3947, 0, 0.2477]], "relaxed_in": "r²SCAN", "starting_structure": "a guess, made by putting other elements into another crystal's structure, and relaxing or resizing it with learned potentials"}, "values": {"electron_mass_mₑ": 0.6, "electron_masses_by_direction_mₑ": {"in the ab plane": 0.58, "along c": 0.64}, "electron_density_of_states_mass_mₑ": 0.59, "effective_density_of_conduction_states_at_300_K_per_cm3": 1.1e+19, "conduction_bottom_at": "Γ", "distance_to_the_next_conduction_band_eV": 2.02, "hole_mass_mₑ": 50, "hole_masses_by_direction_mₑ": {"in the ab plane": 35, "along c": "over 50"}, "hole_density_of_states_mass_mₑ": 31, "effective_density_of_valence_states_at_300_K_per_cm3": 4.4e+21, "valence_top_at": "L", "distance_to_the_next_valence_band_eV": 0.0}, "ground_state": {"method": "r²SCAN", "program": "dft", "energy_above_hull_meV_per_atom": 16, "magnetic_order": "none"}, "notes_on_the_results": {"notes": ["Holes, whose edge lies at L: 34.9 mₑ in the ab plane and 330 along c, with a harmonic mean of 49.6. Their density-of-states mass, with all bands and valleys, is 31.5 mₑ. At the edge's own wavevector, the next band lies 0.24 eV lower. Among the states within 0.1 eV of the edge, that vertical distance falls to zero.", "HSE06 puts the valence top at K, so the holes' masses may differ from these."]}, "run_times": {"this_property": ["r²SCAN single point with band energies, 3 runs (21 atoms, 48 k-points): from 17 s (bands at 1 k-point) to 30 s (bands at 28 k-points) on 4 vCPUs (AMD EPYC), summing to 76 s.", "r²SCAN single point with band energies, 3 runs (21 atoms, 48 k-points): from 26 s (bands at 101 k-points) to 49 s (bands at 320 k-points) on 16 vCPUs (AMD EPYC), summing to 1.9 min.", "BoltzTraP2, band interpolation and Boltzmann transport (21 atoms, 5 bands, 112 irreducible k-points): 5 s on 4 vCPUs (AMD EPYC).", "Together these used 36 vCPU-minutes."]}}